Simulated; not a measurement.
{"material": "amorphous As₂₀Ge₁₂Si₉Se₃₉.₅Te₁₉.₅", "family": "chalcogenide glasses", "design": {"Ge": 12, "As": 20, "Sb": 0, "Si": 9, "Ga": 0, "chalcogens": {"Se": 67, "Te": 33}}, "nominal_atomic_percent": {"As": 20, "Ge": 12, "Si": 9, "Se": 39.53, "Te": 19.47}, "method": "One small cell of this glass, which a learned potential quenched from the melt. r²SCAN-D3 in the DFT code relaxed the atoms without spin, in a cell whose volume the potential had set, and HSE06 was run on the result. A gap lies between a cell's highest filled and lowest empty levels at Γ. The gap without tail states leaves about four orbitals per hundred atoms out of each band. The formation energy is from the elements' crystals, with no correction. The quench is many orders of magnitude faster than any real melt's, and the glass has no hydrogen or pores, so a deposited film may be denser or lighter. This composition may crystallise or unmix when it is really melted. In tests r²SCAN-D3 lowered the potential's resting cells by 20 to 75 meV/atom, so the potential's structures are approximate.", "check_against_measurements": "None of these values has been checked against measurements.", "atoms_in_the_cell": {"As": 16, "Ge": 9, "Se": 31, "Si": 7, "Te": 15}, "shows_crystalline_order": false, "formation_energy_ev_per_atom": -0.114, "r2scan_gap_ev": 0.896, "r2scan_gap_without_tail_states_ev": 1.533, "hse06_gap_ev": 1.28, "hse06_gap_without_tail_states_ev": 2.015, "relaxation": {"converged": true, "steps": 17, "energy_change_ev": -1.973, "largest_force_left_ev_per_angstrom": 0.038}, "structure_from_the_learned_potential": {"cubic_cell_side_angstrom": 13.579, "positions_angstrom": {"As": [[10.147, 8.61, 11.615], [10.722, 12.437, 3.17], [12.17, 12.233, 12.841], [10.126, 12.612, 0.752], [2.633, 3.618, 6.661], [9.876, 7.531, 3.433], [13.283, 5.819, 7.762], [1.895, 2.635, 4.298], [1.373, 5.68, 5.941], [4.401, 4.8, 8.156], [8.574, 3.714, 3.702], [6.131, 3.052, 7.658], [1.877, 7.122, 0.103], [10.112, 1.537, 5.858], [9.18, 11.746, 10.542], [13.29, 1.184, 7.473]], "Ge": [[9.307, 4.066, 1.367], [11.68, 7.555, 6.676], [6.913, 6.137, 5.699], [8.287, 12.968, 3.519], [5.194, 13.279, 4.822], [0.292, 0.936, 5.043], [7.489, 1.629, 2.791], [6.763, 9.178, 10.126], [3.753, 0.629, 12.218]], "Se": [[5.966, 9.704, 12.316], [3.737, 13.491, 6.73], [4.629, 11.357, 3.569], [9.169, 10.459, 0.729], [11.754, 8.05, 1.964], [3.933, 12.519, 0.328], [3.152, 9.759, 6.059], [4.359, 2.796, 13.119], [2.129, 10.149, 11.453], [2.558, 5.349, 1.606], [1.633, 0.309, 11.168], [0.66, 11.383, 7.829], [3.651, 6.679, 12.118], [4.648, 8.614, 9.228], [13.406, 8.656, 5.257], [1.12, 12.419, 4.271], [0.273, 11.801, 0.953], [1.257, 1.785, 1.176], [11.935, 1.094, 12.466], [6.762, 5.283, 3.487], [11.908, 6.978, 11.924], [11.62, 2.897, 7.123], [1.305, 2.8, 8.419], [0.967, 3.867, 11.951], [5.163, 1.618, 3.379], [0.171, 4.295, 4.378], [7.577, 11.035, 8.893], [10.932, 5.971, 4.895], [7.36, 12.929, 5.73], [4.68, 6.414, 6.432], [8.788, 6.18, 0.374]], "Si": [[0.526, 1.701, 12.575], [2.221, 11.859, 6.204], [11.069, 6.493, 0.421], [1.126, 9.278, 7.006], [2.235, 11.003, 0.006], [2.311, 3.567, 0.202], [4.035, 8.821, 11.419]], "Te": [[8.217, 4.558, 7.278], [9.765, 0.385, 9.279], [11.171, 10.188, 9.774], [2.933, 9.077, 1.514], [11.872, 4.221, 1.134], [10.689, 12.784, 6.966], [8.014, 2.098, 0.267], [9.842, 9.582, 5.154], [1.09, 7.669, 8.964], [8.5, 7.26, 10.038], [6.646, 2.634, 10.212], [11.616, 1.329, 3.555], [5.539, 0.156, 10.387], [6.956, 11.162, 2.181], [7.356, 8.689, 5.955]]}}, "structure_relaxed_by_dft": {"cubic_cell_side_angstrom": 13.579, "positions_angstrom": {"As": [[10.059, 8.535, 11.584], [10.563, 12.015, 2.425], [12.37, 12.479, 12.463], [10.085, 12.536, 0.045], [2.24, 3.903, 6.893], [9.772, 7.411, 3.734], [13.025, 6.0, 8.171], [1.884, 3.029, 4.582], [0.96, 5.976, 6.299], [4.365, 4.654, 7.872], [8.579, 3.507, 3.624], [5.876, 2.79, 7.235], [2.037, 7.18, 0.059], [10.215, 1.586, 6.004], [9.244, 11.583, 10.401], [13.319, 1.097, 7.673]], "Ge": [[9.297, 4.043, 1.321], [11.257, 7.691, 7.209], [6.832, 6.019, 5.59], [8.263, 12.782, 3.08], [5.343, 13.215, 4.606], [0.42, 1.093, 5.205], [7.488, 1.515, 2.509], [6.936, 9.081, 9.856], [3.722, 0.655, 12.255]], "Se": [[6.251, 9.78, 12.052], [4.017, 13.432, 6.595], [4.764, 11.216, 3.517], [9.65, 10.346, 0.885], [11.723, 7.955, 2.377], [3.848, 12.679, 0.494], [2.885, 9.681, 5.893], [4.399, 2.835, 13.014], [2.488, 10.401, 11.328], [2.794, 5.454, 1.611], [1.508, 0.425, 11.336], [1.083, 11.674, 8.05], [3.775, 6.831, 12.001], [4.777, 8.526, 9.061], [12.853, 9.06, 5.736], [1.148, 12.554, 4.354], [0.132, 11.455, 0.624], [1.384, 1.905, 1.311], [11.916, 1.326, 12.894], [6.726, 4.964, 3.449], [11.868, 7.096, 12.197], [11.634, 2.84, 7.465], [1.522, 2.455, 8.599], [0.973, 4.054, 12.112], [5.176, 1.527, 3.172], [13.542, 4.515, 4.611], [7.767, 10.943, 8.62], [10.669, 5.97, 5.428], [7.58, 12.932, 5.389], [4.474, 6.165, 5.998], [8.751, 6.274, 0.603]], "Si": [[0.499, 1.902, 12.768], [2.367, 11.889, 6.16], [11.023, 6.552, 0.691], [0.942, 9.517, 7.159], [2.321, 11.057, 13.531], [2.43, 3.65, 0.261], [4.268, 8.927, 11.262]], "Te": [[7.979, 4.389, 7.26], [10.199, 0.165, 9.363], [11.389, 10.11, 9.977], [2.965, 9.174, 1.545], [11.854, 4.244, 1.181], [10.925, 12.765, 6.863], [8.03, 2.182, 0.027], [9.45, 9.551, 5.259], [0.976, 7.891, 9.116], [8.603, 7.08, 9.908], [6.484, 2.386, 9.778], [11.758, 1.367, 3.854], [5.527, 13.52, 10.52], [6.893, 10.866, 1.996], [6.872, 8.618, 5.674]]}}, "run_times": ["a learned potential's quench at 0.5 K/ps in LAMMPS, 4 melts to a run, 4 runs (400 atoms): 5,273 to 7,049 s each on 4 vCPUs (AMD EPYC).", "a learned potential's quench of 6 small cells in LAMMPS (81 atoms): 262 s on 4 vCPUs (AMD EPYC).", "r²SCAN-D3 relaxation, 6 runs (78 to 82 atoms): 150 to 410 s each on 16 vCPUs (Intel Xeon).", "r²SCAN-D3 single point, 6 runs (78 to 82 atoms): 10 to 32 s each on 16 vCPUs (AMD EPYC, Intel Xeon).", "HSE06 single point, 6 runs (78 to 82 atoms): 28 to 80 s each on 16 vCPUs (AMD EPYC, Intel Xeon)."]}